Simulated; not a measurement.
{"subject": "a clean grain boundary", "material": "NiSi2 (fluorite)", "boundary": "Σ15 (5-12)[11-2] symmetric tilt boundary", "method": "Plane-wave PAW DFT in our DFT code, at 0 K, without vibrations or spin–orbit coupling. The cell is a periodic bicrystal of 156 atoms, with two equivalent boundaries about 13 Å apart. r²SCAN relaxed its atoms (to 0.01 eV/Å, from a shaken start in place of the program's test for saddles) and its third vector, with the other two held at r²SCAN's bulk lattice. The boundary's energy is the bicrystal's excess over the perfect crystal, on the same k-points in the plane. The work of separation is the energy to part one boundary into two faces in the same repeat, so it has no plastic work and no larger reconstruction. The faces are as the cut leaves them, and may keep part of the boundary. r²SCAN relaxed the faces on a coarser mesh, and their energy is on the bicrystal's. The values in PBEsol and RPBE are single points on r²SCAN's structures, scaled evenly to each method's own bulk volume. The bicrystal's mesh has 48 k-points, a Gaussian smearing of 0.15 eV is extrapolated to none, and the smooth cutoff's middle is 480 eV in r²SCAN, 450 eV in PBEsol and 450 eV in RPBE. The search for lower electronic states was on for these energies.", "search": "Potentials only proposed the structures. 6,247 trials, many with annealing, varied the grains' slide and the boundary's number of atoms, in one coincidence cell alone, at the crystal's own composition. Most ran on the learned potential NEP89, and the learned potential PET-MAD ranked the best. The first two searches, which were independent, ended on the same energy. r²SCAN relaxed 4 candidates, and this is the lowest that ended soundly, or the simplest within 0.003 J/m² plus 0.7% of it. The cut is the weakest that the potential found among 130 flat and wavy ones, with the two weakest compared in r²SCAN.", "lab_check": "Our energies of conducting compounds' boundaries have no lab check, as we found no usable measurement.", "our_tests": "These are of samples from all our crystals. Of 62 boundaries searched again, about three times as long and from other seeds, 4 fell by 3 to 5% in energy and no other by over 1%. In 30, grains 1.7 times as thick changed the energy by 1.3% on average (at most 6.5%), and the excess volume by 0.03 Å (10% of its mean). Relaxing 13 again, with no symmetry and the program's own tolerances and test for saddles, left 12 within 0.5%, while one grain of the other transformed. On six, VASP's r²SCAN was within 3% of our DFT code's in the work of separation, and in the energy within 4%, or 0.003 J/m² for a twin of 0.02.", "doubts": ["Its work of separation is an upper bound, as a larger repeat or a further search may find a weaker cut."], "geometry": {"relation": "The upper grain is the lower one turned by 180° about the boundary's normal.", "disorientation_deg": 48.2, "lower_grain's_directions": {"x": "[11-2]", "y": "[021]"}, "r²SCAN_lattice_constants_A": [5.386, 5.386, 5.386], "in_series": ["symmetric tilt about [11-2], at 78.5° (the tilt angle, which is 0° on (1-10))"]}, "boundary_energy_J_m2": {"r²SCAN": 1.044, "PBEsol": 0.989, "RPBE": 0.875}, "work_of_separation_J_m2": {"r²SCAN": 2.07, "PBEsol": 2.3, "RPBE": 1.56}, "agreement": "The methods agree on the sign of the boundary's energy, and span 16% of r²SCAN's value. The methods agree on the sign of the work of separation, and span 36% of r²SCAN's value.", "r²SCAN_plain_faces": {"about": "r²SCAN relaxed the perfect crystal's slab, 14 Å thick or more and in its smallest repeat, at the flat cut on this plane that the potential found weakest. Where the grains' planes differ, it's the mean of their two slabs. The work to those faces is the work of that cleaving less the boundary's energy.", "work_of_cleaving_the_perfect_crystal_J_m2": 3.02, "work_of_separation_to_those_faces_J_m2": 1.97}, "r²SCAN_form": {"about": "A bond joins unlike atoms within 2.92 Å, so any between like atoms go uncounted. An atom is disturbed if its nearest shells, of twelve or more atoms, lie, as a root mean square, over a tenth of the shortest bond from their places in either grain. A hole's radius is the distance from its middle to the nearest nucleus. Counts are for one boundary.", "excess_volume_A3_per_A2": 0.33, "repeat_in_coincidence_cells": 1, "repeat's_area_A2": 79.4, "the_boundary's_plane_is": "no mirror or glide plane", "disturbed_atoms_per_nm2": 57.9, "net_bonds_missing_per_nm2": 11.3, "bonds_cut_in_separation_per_nm2": 15.1, "shortest_distances_A": {"bicrystal": {"Ni–Ni": 2.44, "Ni–Si": 2.2, "Si–Si": 2.37}, "bulk": {"Ni–Ni": 3.81, "Ni–Si": 2.33, "Si–Si": 2.69}}, "roomiest_hole's_radius_A": {"bicrystal": 2.41, "bulk": 2.33}}, "r²SCAN_sites": {"about": "The 12 most disturbed of the boundary's unlike sites, and then the bulk's.", "columns": ["element", "height_over_the_boundary_A", "in_each_repeat", "bonds", "shortest_bond_A", "mean_bond_A", "voronoi_volume_A3", "bader_charge_e"], "rows": [["Ni", -0.8, 1, 7, 2.24, 2.4, 12.5, -0.6], ["Si", -0.47, 1, 3, 2.35, 2.38, 14.8, 0.33], ["Si", 0.38, 1, 3, 2.24, 2.28, 14.1, 0.4], ["Si", 1.41, 1, 3, 2.2, 2.32, 15.7, 0.29], ["Ni", 1.45, 1, 8, 2.32, 2.41, 12.5, -0.61], ["Ni", -0.71, 1, 6, 2.28, 2.33, 12.7, -0.64], ["Si", 0.46, 1, 3, 2.35, 2.36, 15.6, 0.33], ["Si", -1.65, 1, 3, 2.33, 2.38, 15.7, 0.27], ["Ni", 0.6, 1, 7, 2.31, 2.4, 12.3, -0.61], ["Si", 0.09, 1, 4, 2.29, 2.35, 14.6, 0.35], ["Si", 2.12, 1, 3, 2.3, 2.36, 14.9, 0.36], ["Si", -0.22, 1, 3, 2.35, 2.37, 16.0, 0.26], ["Ni", "bulk", null, 8, 2.33, 2.33, 11.0, -0.98], ["Si", "bulk", null, 4, 2.33, 2.33, 14.0, 0.49]]}, "r²SCAN_other_forms": [{"repeat_in_coincidence_cells": 1, "boundary_energy_J_m2": 1.059, "excess_volume_A3_per_A2": 0.4}, {"repeat_in_coincidence_cells": 1, "boundary_energy_J_m2": 1.086, "excess_volume_A3_per_A2": 0.38}], "r²SCAN_structure": {"about": "The relaxed bicrystal, in Cartesian Å. One boundary lies at z = 13.11, and the other at about 0.", "cell": [[6.597, 0.0, 0.0], [0.0, 12.044, 0.0], [0.0, 0.0, 26.222]], "atoms": ["Si 5.62 5.56 0.09", "Si 4.28 11.14 0.38", "Si 3.33 2.75 0.46", "Ni 6.46 11.96 0.60", "Si 2.10 0.52 1.13", "Ni 5.45 3.52 1.17", "Si 2.06 6.92 1.41", "Ni 4.46 7.27 1.45", "Si 1.02 4.38 1.47", "Si 1.08 10.12 1.50", "Si 6.53 1.74 2.02", "Si 6.60 7.89 2.12", "Ni 3.15 10.85 2.33", "Ni 2.12 2.48 2.48", "Si 5.45 5.39 2.60", "Si 5.40 11.42 2.61", "Si 4.32 3.01 3.05", "Si 4.27 9.01 3.07", "Ni 1.03 5.98 3.26", "Si 3.29 6.63 3.53", "Si 3.19 0.66 3.58", "Ni 6.48 9.64 3.62", "Ni 5.41 1.21 4.07", "Si 2.12 4.17 4.07", "Si 2.06 10.20 4.14", "Si 1.01 1.83 4.48", "Ni 4.32 4.81 4.55", "Si 0.95 7.83 4.62", "Si 6.49 11.44 5.03", "Ni 3.17 8.38 5.09", "Si 6.50 5.39 5.12", "Si 5.40 3.00 5.52", "Si 5.36 9.01 5.52", "Ni 2.07 0.04 5.55", "Si 4.28 0.60 6.00", "Si 4.26 6.59 6.05", "Ni 1.01 3.55 6.06", "Si 3.19 4.20 6.49", "Si 3.15 10.24 6.51", "Ni 6.43 7.21 6.57", "Ni 5.36 10.83 6.94", "Si 2.03 7.80 7.03", "Si 2.08 1.78 7.06", "Ni 4.28 2.41 7.47", "Si 0.95 11.45 7.51", "Si 0.94 5.38 7.51", "Ni 3.14 5.98 7.97", "Si 6.42 9.05 7.99", "Si 6.47 2.95 8.00", "Si 5.40 0.59 8.43", "Ni 2.01 9.64 8.48", "Si 5.31 6.61 8.51", "Si 4.23 10.22 8.89", "Si 4.20 4.17 9.00", "Ni 0.98 1.16 9.03", "Ni 6.39 4.75 9.42", "Si 3.14 7.83 9.43", "Si 3.16 1.79 9.44", "Si 1.99 5.33 9.89", "Ni 5.31 8.47 9.93", "Si 2.05 11.37 10.15", "Ni 4.29 12.02 10.25", "Si 0.92 9.02 10.49", "Si 0.84 2.96 10.52", "Si 6.41 6.62 10.84", "Ni 3.07 3.59 10.94", "Si 6.47 0.46 11.05", "Ni 2.01 7.11 11.25", "Si 5.27 10.29 11.46", "Si 5.32 4.17 11.48", "Si 4.11 1.66 11.82", "Si 4.14 7.85 11.87", "Ni 3.23 11.28 12.31", "Si 3.12 5.41 12.40", "Ni 6.26 2.28 12.41", "Si 1.09 10.26 12.64", "Ni 5.31 6.14 12.73", "Si 1.83 3.14 12.89", "Si 0.97 6.49 13.20", "Si 2.32 0.91 13.49", "Si 3.27 9.30 13.57", "Ni 0.14 0.08 13.71", "Si 4.50 11.52 14.24", "Ni 1.15 8.52 14.28", "Si 4.54 5.13 14.52", "Ni 2.13 4.78 14.56", "Si 5.57 7.66 14.58", "Si 5.52 1.92 14.61", "Si 0.07 10.31 15.13", "Si 0.00 4.16 15.24", "Ni 3.45 1.19 15.44", "Ni 4.47 9.57 15.60", "Si 1.15 6.66 15.71", "Si 1.19 0.62 15.72", "Si 2.28 9.03 16.16", "Si 2.33 3.03 16.18", "Ni 5.57 6.06 16.38", "Si 3.30 5.41 16.64", "Si 3.41 11.38 16.69", "Ni 0.12 2.41 16.73", "Ni 1.19 10.83 17.18", "Si 4.48 7.88 17.18", "Si 4.54 1.85 17.25", "Si 5.59 10.21 17.59", "Ni 2.28 7.23 17.66", "Si 5.65 4.22 17.73", "Si 0.11 0.60 18.14", "Ni 3.43 3.67 18.20", "Si 0.10 6.66 18.23", "Si 1.19 9.04 18.63", "Si 1.24 3.04 18.63", "Ni 4.53 12.00 18.66", "Si 2.32 11.44 19.11", "Si 2.34 5.45 19.16", "Ni 5.59 8.49 19.17", "Si 3.41 7.84 19.60", "Si 3.44 1.81 19.62", "Ni 0.17 4.83 19.69", "Ni 1.23 1.21 20.05", "Si 4.56 4.24 20.14", "Si 4.52 10.27 20.18", "Ni 2.32 9.63 20.58", "Si 5.64 0.59 20.62", "Si 5.66 6.66 20.62", "Ni 3.46 6.06 21.09", "Si 0.18 2.99 21.10", "Si 0.12 9.10 21.11", "Si 1.20 11.45 21.54", "Ni 4.59 2.40 21.59", "Si 1.29 5.43 21.62", "Si 2.37 1.82 22.00", "Si 2.39 7.87 22.11", "Ni 5.62 10.89 22.14", "Ni 0.21 7.29 22.54", "Si 3.46 4.21 22.55", "Si 3.44 10.25 22.55", "Si 4.60 6.71 23.00", "Ni 1.28 3.57 23.04", "Si 4.55 0.68 23.27", "Ni 2.30 0.03 23.36", "Si 5.68 3.02 23.61", "Si 5.75 9.09 23.63", "Si 0.18 5.43 23.95", "Ni 3.53 8.46 24.05", "Si 0.13 11.58 24.16", "Ni 4.58 4.93 24.36", "Si 1.32 1.76 24.57", "Si 1.28 7.87 24.59", "Si 2.49 10.38 24.94", "Si 2.46 4.19 24.99", "Ni 3.37 0.76 25.43", "Si 3.47 6.63 25.51", "Ni 0.34 9.76 25.52", "Si 5.51 1.78 25.75", "Ni 1.28 5.90 25.84", "Si 4.76 8.90 26.00"]}, "run_times": ["search for the boundary's low forms, on the learned potential NEP89 (in LAMMPS) and the learned potential PET-MAD, 4 runs: 1,463 to 1,958 s each on 16 vCPUs (AMD EPYC, Intel Xeon).", "r²SCAN relaxation of the bulk, in our DFT code (3 atoms): 19 s on 16 vCPUs (AMD EPYC).", "r²SCAN relaxation of one form of the boundary, with single points of it and of the perfect crystal, in our DFT code, 4 runs (150 to 156 atoms): 301 to 538 s each on 32 vCPUs (AMD EPYC, Intel Xeon).", "r²SCAN single points of the bicrystal and the perfect crystal, in our DFT code, 3 runs (150 to 156 atoms): 787 to 2,020 s each on 32 vCPUs (AMD EPYC, Intel Xeon).", "search for the weakest cut, on the learned potential PET-MAD (156 atoms): 193 s on 16 vCPUs (AMD EPYC).", "r²SCAN relaxation and single point of the cleaved cell, in our DFT code, 3 runs (87 to 156 atoms): 313 to 2,500 s each on 32 vCPUs (AMD EPYC, Intel Xeon).", "PBEsol relaxation of the bulk, in our DFT code (3 atoms): 17 s on 16 vCPUs (AMD EPYC).", "PBEsol single points of the bicrystal and the perfect crystal, in our DFT code (156 atoms): 1,871 s on 32 vCPUs (Intel Xeon).", "PBEsol single point of the cleaved cell, in our DFT code (156 atoms): 1,102 s on 32 vCPUs (Intel Xeon).", "RPBE relaxation of the bulk, in our DFT code (3 atoms): 24 s on 16 vCPUs (AMD EPYC).", "RPBE single points of the bicrystal and the perfect crystal, in our DFT code (156 atoms): 2,804 s on 32 vCPUs (Intel Xeon).", "RPBE single point of the cleaved cell, in our DFT code (156 atoms): 796 s on 32 vCPUs (Intel Xeon).", "search for the perfect crystal's weakest flat cut, on the learned potential PET-MAD (87 atoms): 38 s on 8 vCPUs (AMD EPYC)."]}